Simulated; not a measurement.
{"series": "Local modes of N_O–Ti_Hf(+1) across hosts", "what_changes": "the host", "about": "These values are gathered from the members' own records, and the series may have further members that aren't given here. A pair of members is compared in the methods that have both. The methods disagree on it if two put it in opposite orders, each by more than any stated margin, and it's otherwise too close to tell if one is within that margin. Signs are counted likewise. A percentage is null where the mean size is within the margin. Agreement between methods doesn't show that they're right.", "quantities": [{"quantity": "the harmonic wavenumber of the highest local vibrational mode of the defect's light atoms and their neighbours, in cm⁻¹", "methods_and_checks": ["Plane-wave PAW DFT in VASP, by finite displacements, in cells of 64 to 224 sites. Each method relaxes the defect itself, on one fixed lattice. A mode counts as local only outside the host's phonon bands, so a defect with none may still vibrate faster than one whose mode lies in a gap between them. Another method's value is for the mode that is highest in r²SCAN, though it may not be that method's own highest. It's r²SCAN's value times their ratio, which may be from a smaller cell or fewer k-points. A small v is a vacancy. For modes of heavier atoms, r²SCAN passed a check against 45 measured lines in semiconductors, with none in an oxide. It found no mode for one. Its harmonic values of the rest were 2.0% off on average and 9% at worst, and its changes between defects in one host were 8% off, with the right sign in 269 of the 270 that were over 3%. HSE06 was about 2% off, and PBEsol and RPBE 3 to 4% too low."], "members": [{"member": "Hf₀.₅Zr₀.₅O₂ in hafnia's polar orthorhombic form, with Hf and Zr in alternate (001) planes", "note": "In r²SCAN it lies 5% above the host's phonon bands, but so near them that the longest longitudinal optical waves, which the cell lacks, may reach it. The light atom with the largest share is N (52%), which is nearest to O at 1.50 Å and Ti at 2.08 Å.", "r²SCAN": 825.0, "HSE06": 894.0, "PBEsol": 843.0, "RPBE": 805.0}, {"member": "polar orthorhombic HfO₂", "note": "In r²SCAN it lies 4% above the host's phonon bands, but so near them that the longest longitudinal optical waves, which the cell lacks, may reach it. The light atom with the largest share is N (51%), which is nearest to O at 1.51 Å and Ti at 2.07 Å.", "r²SCAN": 821.0, "HSE06": 890.0, "PBEsol": 841.0, "RPBE": 803.0}], "agreement": {"margin": 10.0, "all methods": {"on_each_member's_sign": {"agree": 2, "disagree": 0}, "on_each_pair's_order": {"agree": 0, "disagree": 0, "too_close_to_tell": 1}}, "HSE06 against r²SCAN": {"on_each_member's_sign": {"agree": 2, "disagree": 0}, "on_each_pair's_order": {"agree": 0, "disagree": 0, "too_close_to_tell": 1}, "mean_difference": 69.0, "mean_absolute_difference_as_percent_of_the_mean_size": 8.4, "mean_absolute_difference_in_changes_between_members_as_percent_of_their_mean_size": null}, "PBEsol against r²SCAN": {"on_each_member's_sign": {"agree": 2, "disagree": 0}, "on_each_pair's_order": {"agree": 0, "disagree": 0, "too_close_to_tell": 1}, "mean_difference": 19.0, "mean_absolute_difference_as_percent_of_the_mean_size": 2.3, "mean_absolute_difference_in_changes_between_members_as_percent_of_their_mean_size": null}, "RPBE against r²SCAN": {"on_each_member's_sign": {"agree": 2, "disagree": 0}, "on_each_pair's_order": {"agree": 0, "disagree": 0, "too_close_to_tell": 1}, "mean_difference": -19.0, "mean_absolute_difference_as_percent_of_the_mean_size": 2.3, "mean_absolute_difference_in_changes_between_members_as_percent_of_their_mean_size": null}}}]}